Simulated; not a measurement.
{"formula": "La3Cr2C6", "space_group": "P6_3/m", "property": "magnetic ground state among collinear orders", "method": {"name": "r²SCAN", "program": "dft", "known_error": "On insulators without a U in our tests, it told rightly whether a magnet has a net moment or is an antiferromagnet in 124 of 135, missed measured ordered moments by 0.4 μB on average, and gave an order to 9 of 22 that really have none. Its competing phases and elements may have used any of our builds. Put on one zero, their energies agreed within 0.13 meV per atom in nine of ten, but about one magnetic run in fifty ended in another state."}, "notes": ["The moments are spins alone, and a site's is that within a sphere whose radius is about 0.4 of its atom's shortest bond.", "A label such as Cr1 counts that element's sites, in the structure's order."], "caution": "Some of these results are doubtful; see the notes after them.", "structure": {"cell": {"a": 8.386, "c": 5.341}, "sites": [["La", "6h", 0.3901, 0.0818, 0.25], ["Cr", "2b", 0, 0, 0], ["Cr", "2c", "1/3", "2/3", 0.25], ["C", "6h", 0.0489, 0.8166, 0.25], ["C", "6h", 0.1504, 0.7291, 0.25]], "relaxed_in": "r²SCAN", "starting_structure": "a guess, made by putting other elements into another crystal's structure, and relaxing or resizing it with learned potentials"}, "values": {"magnetic_order": "antiferromagnetic", "kind_of_order_is_decided_in_this_method": true, "net_moment_μB_per_formula_unit": 0.0, "site_moments_μB": {"Cr1": [2.15, -2.15]}, "list_of_orders": [{"order": "the ground state's order (spins opposed in all of the Cr1–Cr1 pairs at 2.65 Å and 2/3 at 8.37 Å)", "energy_meV_per_magnetic_atom": -83}, {"order": "spins opposed in half of the Cr1–Cr1 pairs at 2.65 Å and 2/3 at 8.37 Å", "energy_meV_per_magnetic_atom": -63}, {"order": "spins opposed in all of the Cr1–Cr1 pairs at 2.65 Å and none at 8.37 Å", "energy_meV_per_magnetic_atom": -58}, {"order": "spins opposed in none of the Cr1–Cr1 pairs at 2.65 Å and 2/3 at 8.37 Å (1.6 μB on Cr)", "energy_meV_per_magnetic_atom": -29}, {"order": "parallel spins (1.6 μB on Cr)", "energy_meV_per_magnetic_atom": 0}]}, "ground_state": {"method": "r²SCAN", "program": "dft", "energy_above_hull_meV_per_atom": 0}, "notes_on_the_results": {"notes": ["By their coarse meshes of k-points, the list's energies can be several meV off.", "Spins are opposed in all of the Cr1–Cr1 pairs at 2.67 Å. The spins form alternating (102) layers, 2.5 Å apart.", "This is the lowest state found from 13 collinear starts. The list's distances and energies, per magnetic atom, are from rougher runs with fewer k-points, on the structure relaxed from parallel spins. With the two compared states relaxed and with the full k-points, this state lies 107 meV per magnetic atom below parallel spins. The list leaves out further states, from −29 up. The atoms that count as magnetic here are half of the Cr.", "By our own fit to the orders' energies, the couplings compete. So a non-collinear order, which this search leaves out, is likely to be lower.", "Calculated moments can open a gap as narrow as this crystal's in one that is really a metal, as r²SCAN's do in TaSe₂, though a real gap may also be wider."]}}